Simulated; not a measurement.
{"series": "Local modes of Mg_Al–Si_Al(0) across hosts", "what_changes": "the host", "about": "These values are gathered from the members' own records, and the series may have further members that aren't given here. A pair of members is compared in the methods that have both. The methods disagree on it if two put it in opposite orders, each by more than any stated margin, and it's otherwise too close to tell if one is within that margin. Signs are counted likewise. A percentage is null where the mean size is within the margin. Agreement between methods doesn't show that they're right.", "quantities": [{"quantity": "the harmonic wavenumber of the highest local vibrational mode of the defect's light atoms and their neighbours, in cm⁻¹", "methods_and_checks": ["Plane-wave PAW DFT in VASP, by finite displacements, in cells of 64 to 224 sites. Each method relaxes the defect itself, on one fixed lattice. A mode counts as local only outside the host's phonon bands, so a defect with none may still vibrate faster than one whose mode lies in a gap between them. Another method's value is for the mode that is highest in r²SCAN, though it may not be that method's own highest. It's r²SCAN's value times their ratio, which may be from a smaller cell or fewer k-points. A small v is a vacancy. For modes of heavier atoms, r²SCAN passed a check against 45 measured lines in semiconductors, with none in an oxide. It found no mode for one. Its harmonic values of the rest were 2.0% off on average and 9% at worst, and its changes between defects in one host were 8% off, with the right sign in 269 of the 270 that were over 3%. HSE06 was about 2% off, and PBEsol and RPBE 3 to 4% too low."], "members": [{"member": "rhombohedral LaAlO₃", "note": "In r²SCAN it lies 2% above the host's phonon bands, but so near them that the longest longitudinal optical waves, which the cell lacks, may reach it. It's mostly a motion of the atoms about the light ones.", "r²SCAN": 783.0, "HSE06": 782.0, "PBEsol": 760.0, "RPBE": 772.0}, {"member": "wurtzite AlN", "note": "In r²SCAN no such mode was found."}, {"member": "θ-Al₂O₃", "note": "In r²SCAN it lies 5% above the host's phonon bands, but so near them that the longest longitudinal optical waves, which the cell lacks, may reach it. The light atom with the largest share is Si (35%), which is nearest to O at 1.61 Å and O at 1.64 Å.", "r²SCAN": 999.0, "HSE06": 1006.0, "PBEsol": 980.0, "RPBE": 982.0}], "agreement": {"margin": 10.0, "all methods": {"on_each_member's_sign": {"agree": 2, "disagree": 0}, "on_each_pair's_order": {"agree": 1, "disagree": 0}}, "HSE06 against r²SCAN": {"on_each_member's_sign": {"agree": 2, "disagree": 0}, "on_each_pair's_order": {"agree": 1, "disagree": 0}, "mean_difference": 3.0, "mean_absolute_difference_as_percent_of_the_mean_size": 0.4, "mean_absolute_difference_in_changes_between_members_as_percent_of_their_mean_size": 3.7}, "PBEsol against r²SCAN": {"on_each_member's_sign": {"agree": 2, "disagree": 0}, "on_each_pair's_order": {"agree": 1, "disagree": 0}, "mean_difference": -21.0, "mean_absolute_difference_as_percent_of_the_mean_size": 2.4, "mean_absolute_difference_in_changes_between_members_as_percent_of_their_mean_size": 1.9}, "RPBE against r²SCAN": {"on_each_member's_sign": {"agree": 2, "disagree": 0}, "on_each_pair's_order": {"agree": 1, "disagree": 0}, "mean_difference": -14.0, "mean_absolute_difference_as_percent_of_the_mean_size": 1.6, "mean_absolute_difference_in_changes_between_members_as_percent_of_their_mean_size": 2.8}}}]}